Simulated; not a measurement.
{"material": "Fm-3m RbF(100) on P2₁/m PbTi₃O₇(001)", "family": "junctions of semiconductors and insulators", "design": {"substrate": "PbTi3O7", "film": "RbF", "fit": 1}, "method": "One abrupt interface between two stoichiometric slabs in vacuum, at 0 K, with the film strained to the substrate. Each crystal was relaxed beforehand in r²SCAN+rVV10 in VASP. The learned potential PET-MAD ranked its faces and endings, and with D3 chose the arrangement, and but for a ferromagnet set the film's thinning and inner displacements and each slab's far face, which DFT holds as they are. r²SCAN+rVV10 in our DFT code (PAW, 480 eV, dipole correction) relaxed up to 6 Å on each side of the interface, and the same atoms of each slab alone, for up to three pairs of endings. The values are those of the pair with the highest work of separation less what its two cuts cost in the potential. Band edges are those of the unstrained bulk crystals in HSE06, plus any spin–orbit shift from r²SCAN in VASP, lined up by the atoms' potentials in each slab's middle, and followed to the interface along any field there.", "check_against_measurements": {"summary": "The valence offsets were compared with published measurements on 103 pairs, whatever face was measured, and the conduction offsets on 40, many of them derived from measured gaps. They were 0.91 and 0.93 eV off (root mean square). Half of the valence offsets were within 0.38 eV, but 19 missed by over 1 eV, and the worst by 3.9 eV. Sorted afterwards, those with a face that is said to be made neutral by a partly filled plane, or with a warning of a field, did no better than predicting no change, and those with a gap of over 6 eV were about 1.2 eV off. The work and the dipole are unchecked. About a fifth of the library was added after this comparison: most of its magnets, ordered alloys and semimetals, every crystal of over 24 atoms, and those with Pr, Nd or a noble gas.", "properties": {"valence offset": {"bar": "missed, with a mean error in a change of 0.92 eV, against a bar of 0.35 and 1.76 for predicting no change", "least_change_taken_as_resolved": "0.95 eV"}, "conduction offset": {"bar": "missed, with a mean error in a change of 0.70 eV, against a bar of 0.35 and 1.42 for predicting no change", "least_change_taken_as_resolved": "0.95 eV"}}}, "known_limit": "Where a line on other endings gives only their values, their warnings weren't printed. Such an ending may have a field, charge in its bands, next to no gap or rearranged atoms, as about half of those in a test of junctions did. Our DFT code often warns that a k-mesh, which is shifted off Γ, lacks the crystal's symmetry. For 107 bulk crystals with that warning, the HSE06 gaps were within 0.1 eV of VASP's. Its effect on the slabs is untested.", "warnings": ["Nothing tests whether the two crystals would react, or whether this interface could be grown. Other faces, endings or oxygen contents can give very different values."], "caution": "Some of these results are doubtful; see the notes after them.", "substrate": {"formula": "PbTi3O7", "space_group": "P2_1/m", "lattice_lengths_A": [6.585, 3.808, 10.722], "face": "(001)", "cells_in_the_ending": 1, "outer_planes_before_relaxing": "O, TiO at 0.8 Å, O at 1.0 Å, Ti at 1.6 Å", "hse06_gap_eV": 3.29, "spin_orbit_coupling_included": true, "bare_ionisation_energy_eV": 7.19, "bare_electron_affinity_eV": 3.9}, "film": {"formula": "RbF", "space_group": "Fm-3m", "lattice_lengths_A": [5.588, 5.588, 5.588], "face": "(100)", "cells_in_the_ending": 1, "outer_planes_before_relaxing": "RbF, RbF at 2.8 Å", "hse06_gap_eV": 7.74, "spin_orbit_coupling_included": true, "bare_ionisation_energy_eV": 7.24, "bare_electron_affinity_eV": -0.51}, "fit": "5 cells of RbF(100) on 3 of PbTi₃O₇(001), with [011] along [010], in 75.2 Å² and 202 atoms; the film is strained by +0.0% and −3.6% in the plane and +1.0% along its normal", "values": {"valence_offset_eV": -2.44, "conduction_offset_eV": 2.01, "work_of_separation_J_per_m2": 1.0, "shortest_distance_across_A": 1.91, "interface_dipole_eV": -2.39, "alignment": "straddling (type I), with the lower conduction edge in PbTi₃O₇ and the higher valence edge in PbTi₃O₇"}, "standard_errors": {}, "definitions": {"valence_offset_eV": "The film's valence edge less the substrate's.", "conduction_offset_eV": "The film's conduction edge less the substrate's.", "work_of_separation_J_per_m2": "The energy to part the interface into two relaxed slabs, with the film still strained.", "shortest_distance_across_A": "The shortest distance between an atom of the substrate and one of the film.", "interface_dipole_eV": "How far joining raises the film's levels against the substrate's, from where a common vacuum level puts them."}, "search": ["the learned potential PET-MAD, with D3's dispersion, relaxed 32 placings of 2 pairs of endings, and has a work of separation of 1.04 J/m² for this one", "PbTi₃O₇ ends, before relaxing and in one cell of its face, in O, TiO at 0.8 Å, O at 1.0 Å, Ti at 1.6 Å", "RbF ends, before relaxing and in one cell of its face, in RbF, RbF at 2.8 Å"], "other_endings": ["in the same DFT with PbTi₃O₇ ending in PbO, TiO at 0.9 Å, O at 1.3 Å, O₂ at 2.5 Å, which ranks 0.63 J/m² behind: valence offset −2.45 eV, conduction offset +2.00 eV, dipole −1.30 eV and work of separation 0.36 J/m²"], "bonding": "shortest distance across 1.91 Å (F–Ti, the film's atom first); contacts within 1.17 times their covalent radii and 0.7 Å of both atoms' shortest: F–Ti 4.0 per nm² at 1.91–1.98 Å, Rb–O 21.3 per nm² at 2.91–3.34 Å, Rb–Ti 2.7 per nm² at 3.52 Å", "structure": {"cell_A": [[3.808, 0.0, 0.0], [0.0, 19.754, 0.0], [0.0, 0.0, 53.76]], "symbols": "O Pb Ti O O O O Ti Pb O O Ti O O Ti O O Ti O O Ti O O Pb Ti O O O O Ti Pb O O Ti O O Ti O O Ti O O Ti O O Pb Ti O O O O Ti Pb O O Ti O O Ti O O Ti O O Ti O O Pb Ti O O O O Ti Pb O O Ti O O Ti O O Ti O O Ti O O Pb Ti O O O O Ti Pb O O Ti O O Ti O O Ti O O Ti O O Pb Ti O O O O Ti Pb O O Ti O O Ti O O Ti O O Ti O Rb F Rb F Rb F Rb F Rb F Rb F Rb F Rb F Rb F Rb F Rb F Rb F Rb F Rb F Rb F Rb F Rb F Rb F Rb F Rb F Rb F Rb F Rb F Rb F Rb F Rb F Rb F Rb F Rb F Rb F Rb F Rb F Rb F Rb F Rb F", "substrate_atoms": 132, "positions_from_the_learned_potential_A": [[2.85, 1.17, 7.09], [0.95, 2.67, 7.34], [2.85, 6.39, 8.3], [0.95, 6.57, 8.59], [2.85, 4.56, 8.25], [0.95, 2.52, 9.65], [2.85, 0.56, 10.11], [0.95, 0.78, 10.38], [2.85, 3.82, 10.5], [0.95, 5.47, 11.1], [0.95, 1.13, 12.27], [0.95, 5.73, 12.89], [0.95, 3.81, 13.18], [2.86, 5.81, 13.3], [0.95, 2.18, 13.86], [2.86, 1.92, 14.32], [0.95, 0.09, 14.77], [2.86, 6.42, 15.23], [0.95, 2.79, 15.8], [2.86, 4.78, 15.91], [2.86, 2.87, 16.2], [2.86, 0.89, 16.83], [2.86, 3.15, 18.0], [0.95, 4.88, 18.25], [2.86, 1.28, 18.78], [0.95, 1.48, 19.07], [2.86, 6.07, 19.27], [0.95, 4.05, 20.44], [2.86, 2.05, 20.64], [0.95, 2.26, 20.93], [2.86, 5.24, 21.46], [0.95, 0.38, 21.71], [0.95, 2.64, 22.89], [0.96, 0.65, 23.51], [0.95, 5.32, 23.8], [2.86, 0.72, 23.88], [0.95, 3.7, 24.46], [2.86, 3.52, 24.92], [0.95, 1.57, 25.37], [2.86, 1.25, 25.85], [0.95, 4.25, 26.46], [2.86, 6.22, 26.5], [2.85, 4.23, 26.79], [2.86, 2.44, 27.32], [2.85, 7.76, 7.09], [0.95, 9.25, 7.34], [2.85, 12.98, 8.3], [0.95, 13.16, 8.59], [2.85, 11.15, 8.25], [0.95, 9.1, 9.65], [2.85, 7.14, 10.11], [0.95, 7.36, 10.38], [2.85, 10.41, 10.5], [0.95, 12.06, 11.1], [0.95, 7.72, 12.27], [0.95, 12.31, 12.89], [0.95, 10.39, 13.18], [2.86, 12.39, 13.3], [0.95, 8.76, 13.86], [2.86, 8.5, 14.32], [0.95, 6.68, 14.77], [2.86, 13.0, 15.23], [0.95, 9.37, 15.8], [2.86, 11.37, 15.91], [2.86, 9.45, 16.2], [2.86, 7.48, 16.83], [2.86, 9.74, 18.0], [0.95, 11.46, 18.25], [2.86, 7.86, 18.78], [0.95, 8.07, 19.07], [2.86, 12.66, 19.27], [0.95, 10.63, 20.44], [2.86, 8.64, 20.64], [0.95, 8.84, 20.93], [2.86, 11.83, 21.46], [0.95, 6.97, 21.71], [0.95, 9.23, 22.89], [0.96, 7.23, 23.49], [0.95, 11.9, 23.83], [2.86, 7.29, 23.82], [0.96, 10.27, 24.48], [2.86, 10.05, 24.94], [0.96, 8.12, 25.34], [2.86, 7.8, 25.77], [0.95, 10.76, 26.49], [2.86, 12.74, 26.63], [2.87, 10.68, 26.86], [2.86, 8.87, 27.31], [2.85, 14.34, 7.09], [0.95, 15.84, 7.34], [2.85, 19.56, 8.3], [0.95, 19.74, 8.59], [2.85, 17.73, 8.25], [0.95, 15.68, 9.65], [2.85, 13.73, 10.11], [0.95, 13.95, 10.38], [2.85, 16.99, 10.5], [0.95, 18.64, 11.1], [0.95, 14.3, 12.27], [0.95, 18.9, 12.89], [0.95, 16.98, 13.18], [2.86, 18.98, 13.3], [0.95, 15.35, 13.86], [2.86, 15.09, 14.32], [0.95, 13.26, 14.77], [2.86, 19.59, 15.23], [0.95, 15.96, 15.8], [2.86, 17.95, 15.91], [2.86, 16.04, 16.2], [2.86, 14.06, 16.83], [2.86, 16.32, 18.0], [0.95, 18.04, 18.25], [2.86, 14.44, 18.78], [0.95, 14.65, 19.07], [2.86, 19.24, 19.27], [0.95, 17.22, 20.44], [2.86, 15.22, 20.64], [0.95, 15.43, 20.93], [2.86, 18.41, 21.46], [0.95, 13.55, 21.71], [0.95, 15.8, 22.89], [0.96, 13.81, 23.51], [0.95, 18.49, 23.8], [2.86, 13.86, 23.9], [0.95, 16.86, 24.46], [2.86, 16.68, 24.91], [0.95, 14.67, 25.39], [2.86, 14.32, 25.88], [0.95, 17.4, 26.46], [2.86, 19.41, 26.56], [2.86, 17.33, 26.78], [2.86, 15.55, 27.3], [0.96, 19.67, 46.67], [2.86, 1.89, 46.61], [2.87, 1.89, 43.84], [0.96, 19.67, 43.87], [0.96, 3.86, 41.02], [2.86, 1.89, 41.02], [2.86, 1.89, 38.2], [0.96, 3.86, 38.2], [0.96, 3.86, 35.38], [2.86, 1.89, 35.38], [2.86, 1.82, 32.66], [0.96, 4.01, 32.46], [0.95, 3.22, 29.77], [2.86, 1.39, 30.11], [0.96, 15.72, 46.67], [2.86, 17.69, 46.61], [2.87, 17.7, 43.84], [0.96, 15.72, 43.87], [0.96, 19.67, 41.02], [2.86, 17.69, 41.02], [2.86, 17.69, 38.2], [0.96, 19.67, 38.2], [0.96, 19.67, 35.38], [2.86, 17.69, 35.38], [2.86, 17.75, 32.6], [0.95, 19.63, 32.7], [0.95, 0.09, 28.74], [2.86, 17.79, 28.68], [0.96, 11.77, 46.67], [2.86, 13.74, 46.61], [2.87, 13.75, 43.84], [0.96, 11.77, 43.87], [0.96, 15.72, 41.02], [2.86, 13.74, 41.02], [2.86, 13.74, 38.2], [0.96, 15.72, 38.2], [0.96, 15.72, 35.38], [2.86, 13.74, 35.38], [2.86, 13.68, 32.62], [0.95, 15.82, 32.58], [0.95, 16.1, 29.78], [2.86, 14.3, 30.1], [0.96, 7.81, 46.67], [2.86, 9.79, 46.61], [2.87, 9.8, 43.84], [0.96, 7.82, 43.87], [0.96, 11.76, 41.02], [2.86, 9.79, 41.02], [2.86, 9.79, 38.2], [0.96, 11.76, 38.2], [0.96, 11.76, 35.38], [2.86, 9.79, 35.38], [2.86, 9.93, 31.55], [0.96, 11.61, 32.45], [0.95, 12.95, 28.83], [2.86, 10.99, 28.76], [0.96, 3.86, 46.67], [2.86, 5.84, 46.61], [2.87, 5.85, 43.84], [0.96, 3.87, 43.87], [0.96, 7.81, 41.02], [2.86, 5.84, 41.02], [2.86, 5.84, 38.2], [0.96, 7.81, 38.2], [0.96, 7.81, 35.38], [2.86, 5.84, 35.38], [2.86, 5.95, 32.45], [0.95, 7.7, 31.44], [0.95, 7.16, 28.66], [2.85, 4.84, 28.67]], "relaxed_positions_A": [[2.85, 1.17, 7.09], [0.95, 2.67, 7.34], [2.85, 6.39, 8.3], [0.95, 6.57, 8.59], [2.85, 4.56, 8.25], [0.95, 2.52, 9.65], [2.85, 0.56, 10.11], [0.95, 0.78, 10.38], [2.85, 3.82, 10.5], [0.95, 5.47, 11.1], [0.95, 1.13, 12.27], [0.95, 5.73, 12.89], [0.95, 3.81, 13.18], [2.86, 5.81, 13.3], [0.95, 2.18, 13.86], [2.86, 1.92, 14.32], [0.95, 0.09, 14.77], [2.86, 6.42, 15.23], [0.95, 2.79, 15.8], [2.86, 4.78, 15.91], [2.86, 2.87, 16.2], [2.86, 0.89, 16.83], [2.86, 3.15, 18.0], [0.95, 4.88, 18.25], [2.86, 1.28, 18.78], [0.95, 1.48, 19.07], [2.86, 6.07, 19.27], [0.95, 4.05, 20.44], [2.86, 2.05, 20.64], [0.95, 2.26, 20.93], [2.86, 5.24, 21.46], [0.95, 0.38, 21.71], [0.95, 2.64, 22.89], [0.95, 0.66, 23.51], [0.95, 5.32, 23.79], [2.86, 0.73, 23.9], [0.95, 3.7, 24.47], [2.86, 3.52, 24.92], [0.95, 1.58, 25.37], [2.86, 1.25, 25.87], [0.95, 4.26, 26.46], [2.86, 6.23, 26.52], [2.85, 4.23, 26.8], [2.86, 2.44, 27.33], [2.85, 7.76, 7.09], [0.95, 9.25, 7.34], [2.85, 12.98, 8.3], [0.95, 13.16, 8.59], [2.85, 11.15, 8.25], [0.95, 9.1, 9.65], [2.85, 7.14, 10.11], [0.95, 7.36, 10.38], [2.85, 10.41, 10.5], [0.95, 12.06, 11.1], [0.95, 7.72, 12.27], [0.95, 12.31, 12.89], [0.95, 10.39, 13.18], [2.86, 12.39, 13.3], [0.95, 8.76, 13.86], [2.86, 8.5, 14.32], [0.95, 6.68, 14.77], [2.86, 13.0, 15.23], [0.95, 9.37, 15.8], [2.86, 11.37, 15.91], [2.86, 9.45, 16.2], [2.86, 7.48, 16.83], [2.86, 9.74, 18.0], [0.95, 11.46, 18.25], [2.86, 7.86, 18.78], [0.95, 8.07, 19.07], [2.86, 12.66, 19.27], [0.95, 10.63, 20.44], [2.86, 8.64, 20.64], [0.95, 8.84, 20.93], [2.86, 11.83, 21.46], [0.95, 6.97, 21.71], [0.95, 9.23, 22.89], [0.95, 7.24, 23.49], [0.95, 11.9, 23.82], [2.86, 7.3, 23.84], [0.95, 10.27, 24.48], [2.86, 10.05, 24.95], [0.95, 8.13, 25.34], [2.86, 7.81, 25.79], [0.95, 10.77, 26.49], [2.86, 12.75, 26.63], [2.86, 10.68, 26.87], [2.86, 8.88, 27.32], [2.85, 14.34, 7.09], [0.95, 15.84, 7.34], [2.85, 19.56, 8.3], [0.95, 19.74, 8.59], [2.85, 17.73, 8.25], [0.95, 15.68, 9.65], [2.85, 13.73, 10.11], [0.95, 13.95, 10.38], [2.85, 16.99, 10.5], [0.95, 18.64, 11.1], [0.95, 14.3, 12.27], [0.95, 18.9, 12.89], [0.95, 16.98, 13.18], [2.86, 18.98, 13.3], [0.95, 15.35, 13.86], [2.86, 15.09, 14.32], [0.95, 13.26, 14.77], [2.86, 19.59, 15.23], [0.95, 15.96, 15.8], [2.86, 17.95, 15.91], [2.86, 16.04, 16.2], [2.86, 14.06, 16.83], [2.86, 16.32, 18.0], [0.95, 18.04, 18.25], [2.86, 14.44, 18.78], [0.95, 14.65, 19.07], [2.86, 19.24, 19.27], [0.95, 17.22, 20.44], [2.86, 15.22, 20.64], [0.95, 15.43, 20.93], [2.86, 18.41, 21.46], [0.95, 13.55, 21.71], [0.95, 15.8, 22.9], [0.95, 13.82, 23.52], [0.95, 18.49, 23.8], [2.86, 13.87, 23.91], [0.95, 16.87, 24.47], [2.86, 16.69, 24.92], [0.95, 14.69, 25.39], [2.86, 14.34, 25.89], [0.95, 17.41, 26.46], [2.86, 19.41, 26.57], [2.86, 17.34, 26.79], [2.86, 15.56, 27.31], [0.96, 19.67, 46.65], [2.86, 1.89, 46.59], [2.87, 1.9, 43.82], [0.96, 19.68, 43.85], [0.96, 3.86, 41.0], [2.86, 1.89, 41.0], [2.86, 1.89, 38.18], [0.96, 3.86, 38.18], [0.96, 3.86, 35.36], [2.86, 1.89, 35.36], [2.86, 1.82, 32.65], [0.96, 4.0, 32.46], [0.95, 3.2, 29.77], [2.86, 1.37, 30.12], [0.96, 15.72, 46.65], [2.86, 17.69, 46.59], [2.87, 17.7, 43.82], [0.96, 15.72, 43.85], [0.96, 19.67, 41.0], [2.86, 17.69, 41.0], [2.86, 17.69, 38.18], [0.96, 19.67, 38.18], [0.96, 19.67, 35.36], [2.86, 17.69, 35.36], [2.86, 17.75, 32.59], [0.95, 19.63, 32.69], [0.95, 0.09, 28.75], [2.86, 17.79, 28.69], [0.96, 11.77, 46.65], [2.86, 13.74, 46.59], [2.87, 13.75, 43.82], [0.96, 11.77, 43.85], [0.96, 15.72, 41.0], [2.86, 13.74, 41.0], [2.86, 13.74, 38.18], [0.96, 15.72, 38.18], [0.96, 15.72, 35.36], [2.86, 13.74, 35.36], [2.86, 13.68, 32.61], [0.95, 15.81, 32.57], [0.95, 16.08, 29.78], [2.86, 14.29, 30.1], [0.96, 7.82, 46.65], [2.86, 9.79, 46.59], [2.87, 9.8, 43.82], [0.96, 7.82, 43.85], [0.96, 11.77, 41.0], [2.86, 9.79, 41.0], [2.86, 9.79, 38.18], [0.96, 11.77, 38.18], [0.96, 11.77, 35.36], [2.86, 9.79, 35.36], [2.86, 9.93, 31.57], [0.95, 11.63, 32.43], [0.96, 12.95, 28.84], [2.86, 11.0, 28.76], [0.96, 3.87, 46.65], [2.86, 5.84, 46.59], [2.87, 5.85, 43.82], [0.96, 3.87, 43.85], [0.96, 7.82, 41.0], [2.86, 5.84, 41.0], [2.86, 5.84, 38.18], [0.96, 7.82, 38.18], [0.96, 7.82, 35.36], [2.86, 5.84, 35.36], [2.86, 5.94, 32.43], [0.96, 7.7, 31.45], [0.95, 7.13, 28.68], [2.86, 4.83, 28.68]], "largest_force_eV_per_A": 0.033}, "notes_on_the_results": {"warnings": ["The interface has rearranged, moving an atom of F in RbF by 1.5 Å. The work includes that, and another search could end elsewhere."]}, "run_times": ["structure search with the learned potential PET-MAD and D3 (202 atoms): 447 s on 16 vCPUs (AMD EPYC).", "r²SCAN+rVV10 potentials and edges of a bulk crystal in our DFT code, 2 runs (2 to 22 atoms): 7 to 18 s each on 16 vCPUs (AMD EPYC).", "HSE06 band edges of a bulk crystal in our DFT code (22 atoms): 10 s on 60 vCPUs (AMD EPYC).", "HSE06 band edges of a bulk crystal in our DFT code (2 atoms): 4 s on 16 vCPUs (AMD EPYC).", "r²SCAN+rVV10 relaxation of a slab in our DFT code, 5 runs (70 to 202 atoms): 33 to 1,174 s each on 16 vCPUs (AMD EPYC, Intel Xeon).", "r²SCAN+rVV10 single point of a slab in our DFT code, 5 runs (70 to 202 atoms): 122 to 1,398 s each on 16 vCPUs (AMD EPYC, Intel Xeon)."]}